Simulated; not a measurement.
{"formula": "Zr3MnSi2", "space_group": "Pnma", "property": "Bader charges", "method": {"name": "r²SCAN, with Bader's analysis of the density", "program": "our DFT code", "known_error": "In our tests on over 100 crystals, our DFT code's and VASP's mean charges of an element differed by 0.01 e in the median, and by about 0.3 e at most, in perchlorates, where our DFT code's match a calculation with all the electrons."}, "notes": ["Sites are numbered by element in the order of the structure's list, and are given only where an element's atoms differ by 0.05 e or more.", "A Bader charge is not an oxidation state: in a salt it's usually smaller, and in an alloy it also counts how the atoms share the space.", "Our own script averages the atoms' charges, and gives any maximum of the density on a bond between two like atoms of a non-metal or metalloid to those atoms.", "Electrons between the atoms, as in an electride, count as an atom's unless the density has a maximum there.", "The remaining notes are on the crystal's structure and ground state.", "r²SCAN can give a metal moments that are too large, or that the real one lacks, and can choose the wrong order."], "caution": "The crystal's structure or ground state is in some doubt; see the notes after the results.", "values": {"mean_charges_e": {"Zr": 1.17, "Mn": -0.11, "Si": -1.7}, "charges_of_unlike_sites_e": {"Zr1": 1.35, "Zr2": 1.19, "Zr3": 0.96, "Si1": -1.83, "Si2": -1.56}, "mean_basin_volumes_Å3": {"Zr": 16.2, "Mn": 13.9, "Si": 22.8}}, "structure": {"cell": {"a": 10.816, "b": 4.049, "c": 9.866}, "sites": [["Zr", "4c", 0.0433, 0.25, 0.1363], ["Zr", "4c", 0.2263, 0.25, 0.8182], ["Zr", "4c", 0.3424, 0.25, 0.103], ["Mn", "4c", 0.1012, 0.25, 0.427], ["Si", "4c", 0.3215, 0.25, 0.5125], ["Si", "4c", 0.4912, 0.25, 0.8307]], "relaxed_in": "r²SCAN", "starting_structure": "a guess, made by putting other elements into a known structure and scaling its cell"}, "ground_state": {"method": "r²SCAN", "program": "our DFT code", "energy_above_hull_meV_per_atom": 123, "magnetic_order": "antiferromagnetic"}, "notes_on_the_results": {"notes": ["The remaining notes are on the crystal's structure and ground state.", "The crystal's relaxation moved far from the starting structure."]}, "run_times": {"this_property": ["Our DFT code, r²SCAN single point with Bader charges (24 atoms, 240 k-points, spin-polarised): 3.0 min on 16 vCPUs (Intel Xeon)."]}}